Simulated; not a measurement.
{"material": "P4₁2₁2 SiO₂(001) on P2₁/c TaON(100)", "family": "junctions of semiconductors and insulators", "design": {"substrate": "TaON", "film": "SiO2 P4_12_12", "fit": 1}, "method": "One abrupt interface between two stoichiometric slabs in vacuum, at 0 K, with the film strained to the substrate. Indices are on the axes of each space group's standard setting. Each crystal was relaxed beforehand in r²SCAN+rVV10 in VASP. The learned potential PET-MAD ranked its faces and endings, and with D3 chose the arrangement, and but for magnetic metals and some other magnets set the film's thinning and inner displacements and each slab's far face, which DFT holds as they are. r²SCAN+rVV10 in our DFT code (PAW, 480 eV, dipole correction) relaxed up to 6 Å on each side of the interface, and the same atoms of each slab alone, for up to three pairs of endings. The values are those of the pair with the highest work of separation less the cost of its two cuts, which is the potential's less what the bare slabs gain in DFT. Band edges are those of the unstrained bulk crystals in HSE06, plus any spin–orbit shift from r²SCAN in VASP, lined up by the atoms' potentials in each slab's middle, and followed to the interface along any field there.", "check_against_measurements": {"summary": "The valence offsets were compared with published measurements on 103 pairs, whatever face was measured, and the conduction offsets on 40, many of them derived from measured gaps. They were 0.91 and 0.93 eV off (root mean square). Half of the valence offsets were within 0.38 eV, but 19 missed by over 1 eV, and the worst by 3.9 eV. Sorted afterwards, those with a face that is said to be made neutral by a partly filled plane, or with a warning of a field, did no better than predicting no change, and those with a gap of over 6 eV were about 1.2 eV off. The work and the dipole are unchecked. About a fifth of the library was added after this comparison: most of its magnets, ordered alloys and semimetals, every crystal of over 24 atoms, and those with Pr, Nd or a noble gas.", "properties": {"valence offset": {"bar": "missed, with a mean error in a change of 0.92 eV, against a bar of 0.35 and 1.76 for predicting no change", "least_change_taken_as_resolved": "0.95 eV"}, "conduction offset": {"bar": "missed, with a mean error in a change of 0.70 eV, against a bar of 0.35 and 1.42 for predicting no change", "least_change_taken_as_resolved": "0.95 eV"}}}, "warnings": ["Nothing tests how far the two crystals would react in time, or whether this interface could be grown. Other faces, endings or oxygen contents can give very different values."], "caution": "Some of these results are doubtful; see the notes after them.", "substrate": {"formula": "TaON", "space_group": "P2_1/c", "lattice_lengths_A": [4.957, 5.031, 5.174], "face": "(100)", "cells_in_the_ending": 1, "outer_planes_before_relaxing": "O₂, Ta₂ at 1.1 Å, N₂ at 1.9 Å, N₂ at 2.4 Å", "on_the_relaxed_bare_face": "each element's outermost atom lies at a depth of 0.0 Å for O, 1.1 Å for Ta and 1.7 Å for N", "hse06_gap_eV": 3.08, "r2scan_rvv10_gap_without_spin_orbit_coupling_eV": 2.31, "spin_orbit_coupling_included": true, "bare_ionisation_energy_eV": 7.83, "bare_electron_affinity_eV": 4.75}, "film": {"formula": "SiO2", "space_group": "P4_12_12", "lattice_lengths_A": [4.954, 4.954, 6.855], "face": "(001)", "cells_in_the_ending": 1, "outer_planes_before_relaxing": "O, Si at 0.4 Å, O at 0.9 Å, O at 1.7 Å", "on_the_relaxed_bare_face": "each element's outermost atom lies at a depth of 0.0 Å for O and 0.6 Å for Si", "note": "The lattice lengths are the unstrained crystal's, and the bare levels the strained film's.", "hse06_gap_eV": 7.56, "r2scan_rvv10_gap_without_spin_orbit_coupling_eV": 6.27, "spin_orbit_coupling_included": false, "bare_ionisation_energy_eV": 10.55, "bare_electron_affinity_eV": 3.0}, "fit": "1 cell of SiO₂(001) on 1 of TaON(100), with [010] along [010], in 26.0 Å² and 81 atoms; the film is strained by +4.5% and +1.6% in the plane and −1.4% along its normal", "values": {"valence_offset_eV": -1.62, "conduction_offset_eV": 2.86, "work_of_separation_J_per_m2": 2.93, "shortest_distance_across_A": 1.65, "interface_dipole_eV": 1.1, "alignment": "straddling (type I), with the lower conduction edge in TaON and the higher valence edge in TaON"}, "standard_errors": {"work_of_separation_J_per_m2": 0.01, "valence_offset_eV": 0.03, "conduction_offset_eV": 0.03, "interface_dipole_eV": 0.09}, "definitions": {"valence_offset_eV": "The film's valence edge less the substrate's.", "conduction_offset_eV": "The film's conduction edge less the substrate's.", "work_of_separation_J_per_m2": "The energy to part the interface into two relaxed slabs, with the film still strained.", "shortest_distance_across_A": "The shortest distance between an atom of the substrate and one of the film.", "interface_dipole_eV": "How far joining raises the film's levels against the substrate's, from where a common vacuum level puts them.", "standard_errors": "Rough allowances for tied endings, a field in a slab, charge in r²SCAN's bands or a semimetal's gap on the k-mesh. They aren't statistical, and leave out the method's own error."}, "search": ["the learned potential PET-MAD, with D3's dispersion, relaxed 32 placings of 2 pairs of endings, and has a work of separation of 2.90 J/m² for this one", "TaON ends, before relaxing and in one cell of its face, in O₂, Ta₂ at 1.1 Å, N₂ at 1.9 Å, N₂ at 2.4 Å", "SiO₂ ends, before relaxing and in one cell of its face, in O, Si at 0.4 Å, O at 0.9 Å, O at 1.7 Å", "SiO₂ is chiral, and the search may have laid it in either hand"], "other_endings": ["in the same DFT with SiO₂ ending in O, Si at 1.3 Å, O at 1.7 Å, O at 2.5 Å, which ranks 0.05 J/m² behind: valence offset −1.69 eV, conduction offset +2.79 eV, dipole +1.28 eV and work of separation 2.91 J/m², with a bare ionisation energy of 10.80 eV for SiO₂ and Si–O nearest across (its joined cell's furthest atom, of O, moved 1.06 Å; less sure, for a rearranged bare slab)", "another pair of endings ties with the first, in this ranking or in the potential's alone, so its values could have come first"], "bonding": "shortest distance across 1.65 Å (Si–O, the film's atom first); contacts within 1.17 times their covalent radii and 0.7 Å of both atoms' shortest: Si–O 3.8 per nm² at 1.65 Å, O–Ta 3.8 per nm² at 1.94 Å", "structure": {"cell_A": [[5.031, 0.0, 0.0], [0.0, 5.174, 0.0], [0.0, 0.0, 51.2]], "symbols": "O O Ta Ta N N N N Ta Ta O O O O Ta Ta N N N N Ta Ta O O O O Ta Ta N N N N Ta Ta O O O O Ta Ta N N N N Ta Ta O O O Si O O Si O O Si O O Si O O Si O O Si O O Si O O Si O O Si O O Si O O Si O", "substrate_atoms": 48, "positions_from_the_learned_potential_A": [[1.17, 0.21, 6.82], [1.35, 2.8, 6.82], [0.36, 3.99, 7.97], [2.16, 1.4, 7.97], [3.77, 0.17, 8.56], [3.78, 2.76, 8.56], [1.29, 0.06, 9.31], [1.22, 2.64, 9.31], [4.75, 1.4, 9.93], [2.79, 3.99, 9.92], [4.15, 4.88, 11.05], [3.4, 2.29, 11.05], [0.86, 1.37, 11.7], [1.66, 3.96, 11.7], [0.22, 4.83, 12.81], [2.29, 2.24, 12.81], [3.74, 1.0, 13.54], [3.81, 3.58, 13.54], [1.29, 0.89, 14.1], [1.23, 3.47, 14.1], [4.81, 2.23, 14.83], [2.74, 4.81, 14.83], [4.17, 0.5, 15.95], [3.38, 3.08, 15.95], [0.86, 2.21, 16.57], [1.65, 4.8, 16.57], [0.22, 0.48, 17.7], [2.29, 3.06, 17.7], [3.74, 1.82, 18.43], [3.81, 4.41, 18.43], [1.29, 1.71, 18.99], [1.23, 4.3, 18.99], [4.81, 3.05, 19.72], [2.74, 0.46, 19.72], [4.17, 1.34, 20.84], [3.37, 3.9, 20.83], [0.86, 3.02, 21.46], [1.64, 0.43, 21.46], [0.26, 1.32, 22.59], [2.28, 3.88, 22.58], [3.73, 2.64, 23.34], [3.83, 0.05, 23.24], [1.31, 2.54, 23.87], [1.27, 5.13, 23.92], [4.77, 3.93, 24.51], [2.79, 1.26, 24.7], [4.34, 2.24, 25.75], [3.67, 4.87, 25.71], [2.85, 1.23, 44.38], [2.53, 5.13, 43.63], [1.08, 4.47, 43.45], [3.55, 4.26, 42.75], [0.05, 4.15, 42.23], [0.25, 2.65, 41.68], [0.31, 0.06, 41.07], [0.54, 1.57, 40.53], [2.08, 1.71, 40.06], [4.59, 1.81, 39.26], [3.05, 2.0, 38.81], [2.86, 3.53, 38.32], [2.74, 0.94, 37.62], [2.54, 4.59, 37.14], [1.0, 4.4, 36.68], [3.51, 4.3, 35.88], [0.02, 4.11, 35.43], [0.22, 2.58, 34.94], [0.33, 5.17, 34.24], [0.54, 1.52, 33.76], [2.08, 1.71, 33.3], [4.59, 1.81, 32.51], [3.05, 2.0, 32.05], [2.8, 3.51, 31.55], [2.79, 0.93, 30.87], [2.53, 4.58, 30.37], [0.99, 4.49, 29.91], [3.51, 4.23, 29.13], [5.01, 4.59, 28.65], [0.51, 3.52, 27.55], [4.97, 0.94, 28.09], [0.38, 2.0, 26.98], [1.78, 1.53, 26.34]], "relaxed_positions_A": [[1.17, 0.21, 6.82], [1.35, 2.8, 6.82], [0.36, 3.99, 7.97], [2.16, 1.4, 7.97], [3.77, 0.17, 8.56], [3.78, 2.76, 8.56], [1.29, 0.06, 9.31], [1.22, 2.64, 9.31], [4.75, 1.4, 9.93], [2.79, 3.99, 9.92], [4.15, 4.88, 11.05], [3.4, 2.29, 11.05], [0.86, 1.37, 11.7], [1.66, 3.96, 11.7], [0.22, 4.83, 12.81], [2.29, 2.24, 12.81], [3.74, 1.0, 13.54], [3.81, 3.58, 13.54], [1.29, 0.89, 14.1], [1.23, 3.47, 14.1], [4.81, 2.23, 14.83], [2.74, 4.81, 14.83], [4.17, 0.5, 15.95], [3.38, 3.08, 15.95], [0.86, 2.21, 16.57], [1.65, 4.8, 16.57], [0.22, 0.48, 17.7], [2.29, 3.06, 17.7], [3.74, 1.82, 18.43], [3.81, 4.41, 18.43], [1.29, 1.71, 18.99], [1.23, 4.3, 18.99], [4.81, 3.05, 19.72], [2.74, 0.46, 19.72], [4.17, 1.33, 20.84], [3.37, 3.89, 20.83], [0.86, 3.03, 21.46], [1.64, 0.44, 21.47], [0.26, 1.32, 22.59], [2.29, 3.88, 22.58], [3.73, 2.62, 23.34], [3.82, 0.05, 23.23], [1.31, 2.55, 23.87], [1.27, 5.14, 23.94], [4.76, 3.95, 24.51], [2.77, 1.27, 24.69], [4.33, 2.23, 25.74], [3.66, 4.86, 25.72], [2.85, 1.23, 44.36], [2.52, 5.13, 43.61], [1.07, 4.47, 43.43], [3.54, 4.26, 42.73], [0.04, 4.15, 42.22], [0.24, 2.65, 41.67], [0.31, 0.06, 41.05], [0.53, 1.57, 40.51], [2.07, 1.71, 40.05], [4.59, 1.81, 39.25], [3.05, 2.0, 38.79], [2.85, 3.53, 38.3], [2.73, 0.94, 37.61], [2.53, 4.59, 37.12], [0.99, 4.4, 36.67], [3.51, 4.3, 35.87], [0.01, 4.11, 35.41], [0.21, 2.58, 34.93], [0.33, 5.16, 34.23], [0.53, 1.52, 33.74], [2.07, 1.71, 33.29], [4.59, 1.81, 32.49], [3.05, 2.0, 32.03], [2.79, 3.51, 31.54], [2.78, 0.93, 30.85], [2.52, 4.59, 30.36], [0.97, 4.49, 29.9], [3.5, 4.23, 29.12], [5.0, 4.6, 28.64], [0.5, 3.53, 27.54], [4.96, 0.95, 28.09], [0.38, 2.01, 26.97], [1.77, 1.53, 26.34]], "largest_force_eV_per_A": 0.04}, "notes_on_the_results": {"warnings": ["The joined cell has rearranged, moving an atom of O in SiO₂ by 1.2 Å, and another search could end elsewhere."]}, "run_times": ["structure search with the learned potential PET-MAD and D3 (81 atoms): 201 s on 16 vCPUs (Intel Xeon).", "r²SCAN+rVV10 potentials and edges of a bulk crystal in our DFT code, 2 runs (12 atoms): 4 to 6 s each on 16 vCPUs (AMD EPYC).", "HSE06 band edges of a bulk crystal in our DFT code, 2 runs (12 atoms): 8 s each on 16 vCPUs (AMD EPYC).", "r²SCAN+rVV10 relaxation of a slab in our DFT code, 5 runs (33 to 81 atoms): 28 to 142 s each on 16 vCPUs (AMD EPYC, Intel Xeon).", "r²SCAN+rVV10 single point of a slab in our DFT code, 5 runs (33 to 81 atoms): 14 to 58 s each on 16 vCPUs (AMD EPYC)."]}